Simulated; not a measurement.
{"material": "Pnma PtSi(100) on P4mm BaTiO₃(100)", "family": "metals on semiconductors and insulators", "design": {"substrate": "BaTiO3", "film": "PtSi", "fit": 1}, "method": "One abrupt interface between two stoichiometric slabs in vacuum, at 0 K, with the film strained to the substrate. Indices are on the axes of each space group's standard setting. Each crystal was relaxed beforehand in r²SCAN+rVV10 in VASP. The learned potential PET-MAD ranked its faces and endings, and with D3 chose the arrangement, and but for magnetic metals and some other magnets set the film's thinning and inner displacements and each slab's far face, which DFT holds as they are. r²SCAN+rVV10 in our DFT code (PAW, 480 eV, dipole correction) relaxed up to 6 Å on each side of the interface, and the same atoms of each slab alone, for up to three pairs of endings. The values are those of the pair with the highest work of separation less the cost of its two cuts, which is the potential's less what the bare slabs gain in DFT. Band edges are those of the unstrained bulk crystals in HSE06, plus any spin–orbit shift from r²SCAN in VASP, lined up by the atoms' potentials in each slab's middle, and followed to the interface along any field there.", "check_against_measurements": {"summary": "The barriers were compared with published measurements on 249 pairs, whatever face was measured and with a pair's two barriers related by its measured gap, and were 0.45 eV off for electrons and 0.53 for holes (root mean square), with the largest misses on wide gaps. Their differences between two substrates under one metal beat predicting none, though for electrons only narrowly without the gaps of over 5 eV, but those between two metals on one substrate didn't: they were 0.44 eV off against 0.38, though 70% of those measured at 0.2 eV or more had the right sign. The works were compared with those of 62 pairs, mostly from liquid drops on ceramics or glass and then raised by 28% (the median by which the solid metals' calculated surface energies exceed their liquids' measured surface tensions), and were 0.76 J/m² too high on average, most of all on nitrides, SiC and diamond, and their differences were worse than predicting none (1.04 against 0.54 J/m²). The dipole is unchecked. Where two metals' barriers were calculated to differ by 0.65 eV or more, the measured difference was typically a third of that, so a ranking of metals is the calculation's, and may not hold in real contacts. The 25 electron barriers that were calculated at 0.6 eV or less, with 1.5 eV or more for holes, were 0.5 eV too low on average. About a fifth of the library was added after this comparison: most of its magnets, ordered alloys and semimetals, every crystal of over 24 atoms, and those with Pr, Nd or a noble gas. Eleven electron barriers with those metals, seven of them Cr's, were then 0.77 eV off, or 0.43 without Cr on BN, which was 2.2 eV too low. Three more were stopped unfinished.", "properties": {"electron barrier": {"bar": "missed, with an error in a change of substrate of 0.63 eV, against a bar of 0.40 and 1.31 for predicting no change", "least_change_taken_as_resolved": "0.65 eV"}, "hole barrier": {"bar": "missed, with an error in a change of substrate of 0.80 eV, against a bar of 0.40 and 1.71 for predicting no change", "least_change_taken_as_resolved": "0.8 eV"}}, "failed": {"a barrier's change between two metals on one substrate": "an error of 0.44 eV, against a bar of 0.40 and 0.38 for predicting no change", "work of separation": "an error in a change of 1.04 J/m², against a bar of 0.45 and 0.54 for predicting no change"}}, "known_limit": "Against measurements of liquid metals on crystals with a gap, this method's works of separation did worse than predicting no change. They are those of ideal, clean faces, and can be many times the measured ones, above all on diamond, SiC and nitrides.", "warnings": ["Nothing tests how far the two crystals would react in time, or whether this interface could be grown. Other faces, endings or oxygen contents can give very different values."], "caution": "Some of these results are doubtful; see the notes after them.", "substrate": {"formula": "BaTiO3", "space_group": "P4mm", "lattice_lengths_A": [3.976, 3.976, 4.038], "face": "(100)", "cells_in_the_ending": 1, "outer_planes_before_relaxing": "TiO₂, BaO at 2.0 Å", "on_the_relaxed_bare_face": "each element's outermost atom lies at a depth of 0.0 Å for O, 0.1 Å for Ti and 1.9 Å for Ba", "hse06_gap_eV": 3.28, "r2scan_rvv10_gap_without_spin_orbit_coupling_eV": 2.21, "spin_orbit_coupling_included": true, "bare_ionisation_energy_eV": 7.46, "bare_electron_affinity_eV": 4.18}, "film": {"formula": "PtSi", "space_group": "Pnma", "lattice_lengths_A": [5.611, 3.606, 5.932], "face": "(100)", "cells_in_the_ending": 1, "outer_planes_before_relaxing": "Si, Pt₂ at 1.0 Å, Si at 2.0 Å, Si at 2.8 Å", "on_the_relaxed_bare_face": "each element's outermost atom lies at a depth of 0.0 Å for Si and 0.8 Å for Pt", "note": "The lattice lengths are the unstrained crystal's, and the bare levels the strained film's.", "bare_work_function_eV": 5.03}, "fit": "3 cells of PtSi(100) on 4 of BaTiO₃(100), with [001] along [011], in 64.2 Å² and 160 atoms; the film is strained by +4.8% and −4.5% in the plane and −0.1% along its normal", "values": {"electron_barrier_eV": 0.13, "hole_barrier_eV": 3.15, "work_of_separation_J_per_m2": 1.82, "shortest_distance_across_A": 1.67, "interface_dipole_eV": 0.72}, "standard_errors": {"electron_barrier_eV": 0.2, "hole_barrier_eV": 0.2, "interface_dipole_eV": 0.2}, "definitions": {"electron_barrier_eV": "The substrate's conduction edge less the Fermi level.", "hole_barrier_eV": "The Fermi level less the substrate's valence edge.", "work_of_separation_J_per_m2": "The energy to part the interface into two relaxed slabs, with the film still strained.", "shortest_distance_across_A": "The shortest distance between an atom of the substrate and one of the film.", "interface_dipole_eV": "How far joining raises the film's levels against the substrate's, from where a common vacuum level puts them.", "standard_errors": "Rough allowances for tied endings, a field in a slab, charge in r²SCAN's bands or a semimetal's gap on the k-mesh. They aren't statistical, and leave out the method's own error."}, "search": ["the learned potential PET-MAD, with D3's dispersion, relaxed 32 placings of 2 pairs of endings, and has a work of separation of 1.94 J/m² for this one", "BaTiO₃ ends, before relaxing and in one cell of its face, in TiO₂, BaO at 2.0 Å", "PtSi ends, before relaxing and in one cell of its face, in Si, Pt₂ at 1.0 Å, Si at 2.0 Å, Si at 2.8 Å"], "other_endings": ["in the same DFT with BaTiO₃ ending in BaO, TiO₂ at 2.0 Å, which ranks 0.55 J/m² behind: electron barrier 1.36 eV, hole barrier 1.93 eV, dipole +3.13 eV and work of separation 1.27 J/m², with a bare ionisation energy of 3.83 eV for BaTiO₃ and Si–O nearest across (its joined cell's furthest atom, of O, moved 0.79 Å; less sure, for the start of a reaction or of mixing)"], "bonding": "shortest distance across 1.67 Å (Si–O, the film's atom first); contacts within 1.17 times their covalent radii and 0.7 Å of both atoms' shortest: Si–O 4.7 per nm² at 1.67–1.70 Å, Pt–Ti 6.2 per nm² at 2.81–3.31 Å", "structure": {"cell_A": [[3.976, 4.038, 0.0], [-7.952, 8.076, 0.0], [0.0, 0.0, 46.08]], "symbols": "Ba O Ti O O Ba O Ti O O Ba O Ti O O Ba O Ti O O Ba O Ti O O Ba O Ti O O Ba O Ti O O Ba O Ti O O Ba O Ti O O Ba O Ti O O Ba O Ti O O Ba O Ti O O Ba O Ti O O Ba O Ti O O Ba O Ti O O Ba O Ti O O Ba O Ti O O Ba O Ti O O Ba O Ti O O Ba O Ti O O Si Pt Pt Si Si Pt Pt Si Si Pt Pt Si Si Pt Pt Si Si Pt Pt Si Si Pt Pt Si Si Pt Pt Si Si Pt Pt Si Si Pt Pt Si Si Pt Pt Si Si Pt Pt Si Si Pt Pt Si Si Pt Pt Si Si Pt Pt Si Si Pt Pt Si", "substrate_atoms": 100, "positions_from_the_learned_potential_A": [[-3.97, 4.06, 6.77], [-2.0, 6.01, 6.73], [-1.97, 6.11, 8.62], [-1.99, 8.01, 8.63], [-3.98, 6.02, 8.64], [-3.97, 4.05, 10.68], [-1.99, 6.01, 10.67], [-1.99, 6.13, 12.64], [-1.99, 7.99, 12.64], [-3.98, 6.01, 12.64], [-3.98, 4.05, 14.63], [-1.99, 6.01, 14.63], [-1.99, 6.13, 16.62], [-1.99, 7.99, 16.62], [-3.98, 6.01, 16.62], [-3.98, 4.05, 18.6], [-1.99, 6.01, 18.6], [-2.04, 6.1, 20.56], [-1.97, 7.96, 20.57], [-3.93, 5.99, 20.6], [-0.05, 7.97, 22.62], [-1.97, 6.09, 22.66], [-2.28, 5.85, 24.6], [-2.35, 8.16, 24.81], [-4.07, 5.92, 24.44], [-3.97, 8.1, 6.77], [-2.0, 10.04, 6.73], [-5.95, 6.11, 8.62], [-5.97, 8.01, 8.63], [-3.98, 10.06, 8.64], [-3.97, 8.09, 10.68], [-1.99, 10.05, 10.67], [-5.96, 6.13, 12.64], [-5.96, 7.99, 12.64], [-3.98, 10.05, 12.64], [-3.98, 8.09, 14.63], [-1.99, 10.05, 14.63], [-5.96, 6.13, 16.62], [-5.96, 7.99, 16.62], [-3.98, 10.05, 16.62], [-3.98, 8.09, 18.6], [-1.99, 10.05, 18.6], [-6.01, 6.12, 20.54], [-5.96, 7.98, 20.6], [-3.95, 10.05, 20.58], [-3.94, 8.04, 22.51], [-1.96, 9.98, 22.53], [-6.05, 6.18, 24.42], [-5.94, 8.04, 24.34], [-3.96, 10.16, 24.36], [0.01, 0.02, 6.77], [-5.97, 10.04, 6.73], [2.0, 2.07, 8.62], [1.99, 3.97, 8.63], [-0.01, 1.98, 8.64], [0.0, 0.01, 10.68], [-5.97, 10.05, 10.67], [1.99, 2.09, 12.64], [1.99, 3.95, 12.64], [0.0, 1.97, 12.64], [0.0, 0.01, 14.63], [-5.96, 10.05, 14.63], [1.99, 2.09, 16.62], [1.99, 3.95, 16.62], [0.0, 1.97, 16.62], [0.0, 0.01, 18.6], [-5.96, 10.05, 18.6], [1.94, 2.09, 20.56], [2.0, 3.97, 20.58], [0.01, 1.99, 20.61], [3.93, 4.05, 22.53], [2.0, 2.04, 22.54], [-5.86, 9.87, 24.46], [2.13, 3.99, 24.84], [0.09, 2.05, 24.48], [0.01, 4.06, 6.77], [1.98, 6.01, 6.73], [-1.97, 2.07, 8.62], [-1.99, 3.97, 8.63], [-0.01, 6.02, 8.64], [0.0, 4.05, 10.68], [1.99, 6.01, 10.67], [-1.99, 2.09, 12.64], [-1.99, 3.95, 12.64], [0.0, 6.01, 12.64], [0.0, 4.05, 14.63], [1.99, 6.01, 14.63], [-1.99, 2.09, 16.62], [-1.99, 3.95, 16.62], [0.0, 6.01, 16.62], [0.0, 4.05, 18.6], [1.99, 6.01, 18.6], [-2.02, 2.08, 20.52], [-1.97, 3.94, 20.65], [0.05, 6.0, 20.62], [0.05, 4.1, 22.64], [1.97, 5.98, 22.75], [-1.7, 2.15, 24.59], [-2.0, 4.01, 24.49], [-0.08, 6.02, 24.83], [1.97, 5.41, 39.35], [-2.49, 3.56, 38.6], [0.41, 3.78, 38.5], [-0.09, 5.96, 37.72], [-0.78, 2.56, 36.77], [0.97, 7.04, 35.79], [0.75, 4.21, 35.68], [-1.45, 4.68, 34.84], [1.92, 5.36, 33.92], [-2.51, 3.54, 33.0], [0.36, 3.7, 32.92], [-0.1, 5.92, 32.0], [-0.63, 2.46, 31.1], [-2.81, 2.94, 30.28], [0.93, 4.15, 30.21], [-1.36, 4.65, 29.25], [1.8, 5.41, 28.32], [-2.63, 3.51, 27.45], [0.19, 3.81, 27.47], [-0.17, 5.95, 26.48], [-0.68, 8.1, 39.35], [-5.14, 6.25, 38.6], [-2.24, 6.47, 38.5], [-2.74, 8.65, 37.72], [-3.43, 5.25, 36.77], [-1.68, 9.74, 35.79], [-1.9, 6.9, 35.68], [-4.1, 7.37, 34.84], [-0.73, 8.05, 33.92], [-5.16, 6.23, 33.0], [-2.3, 6.39, 32.92], [-2.75, 8.61, 32.0], [-3.31, 5.2, 31.08], [-5.46, 5.63, 30.2], [-1.75, 6.87, 30.1], [-4.04, 7.31, 29.09], [-0.84, 8.12, 28.14], [-5.39, 6.25, 27.3], [-2.38, 6.37, 27.35], [-2.91, 8.45, 26.39], [-3.33, 10.79, 39.35], [0.16, 0.87, 38.6], [-4.89, 9.17, 38.5], [2.56, 3.27, 37.72], [-6.08, 7.94, 36.77], [3.62, 4.35, 35.79], [-4.55, 9.59, 35.68], [1.2, 1.98, 34.84], [-3.38, 10.74, 33.92], [0.14, 0.85, 33.0], [-4.95, 9.08, 32.92], [2.55, 3.22, 32.0], [-5.91, 7.88, 31.05], [-0.14, 0.23, 30.25], [-4.35, 9.53, 30.0], [1.34, 1.96, 29.2], [-3.54, 10.83, 28.07], [-0.04, 0.96, 27.46], [-5.12, 9.29, 27.13], [2.31, 3.58, 26.46]], "relaxed_positions_A": [[-3.97, 4.06, 6.77], [-2.0, 6.01, 6.73], [-1.97, 6.11, 8.62], [-1.99, 8.01, 8.63], [-3.98, 6.02, 8.64], [-3.97, 4.05, 10.68], [-1.99, 6.01, 10.67], [-1.99, 6.13, 12.64], [-1.99, 7.99, 12.64], [-3.98, 6.01, 12.64], [-3.98, 4.05, 14.63], [-1.99, 6.01, 14.63], [-1.99, 6.13, 16.62], [-1.99, 7.99, 16.62], [-3.98, 6.01, 16.62], [-3.98, 4.05, 18.6], [-1.99, 6.01, 18.6], [-1.98, 6.11, 20.57], [-1.99, 7.97, 20.56], [-3.97, 5.99, 20.59], [-0.04, 7.98, 22.62], [-1.98, 6.1, 22.66], [-2.26, 5.88, 24.58], [-2.37, 8.16, 24.79], [-4.06, 5.92, 24.45], [-3.97, 8.1, 6.77], [-2.0, 10.04, 6.73], [-5.95, 6.11, 8.62], [-5.97, 8.01, 8.63], [-3.98, 10.06, 8.64], [-3.97, 8.09, 10.68], [-1.99, 10.05, 10.67], [-5.96, 6.13, 12.64], [-5.96, 7.99, 12.64], [-3.98, 10.05, 12.64], [-3.98, 8.09, 14.63], [-1.99, 10.05, 14.63], [-5.96, 6.13, 16.62], [-5.96, 7.99, 16.62], [-3.98, 10.05, 16.62], [-3.98, 8.09, 18.6], [-1.99, 10.05, 18.6], [-5.94, 6.12, 20.55], [-5.97, 7.98, 20.6], [-3.99, 10.05, 20.58], [-3.93, 8.05, 22.5], [-1.96, 9.98, 22.53], [-6.01, 6.18, 24.43], [-5.93, 8.05, 24.34], [-3.96, 10.16, 24.32], [0.01, 0.02, 6.77], [-5.97, 10.04, 6.73], [2.0, 2.07, 8.62], [1.99, 3.97, 8.63], [-0.01, 1.98, 8.64], [0.0, 0.01, 10.68], [-5.97, 10.05, 10.67], [1.99, 2.09, 12.64], [1.99, 3.95, 12.64], [0.0, 1.97, 12.64], [0.0, 0.01, 14.63], [-5.96, 10.05, 14.63], [1.99, 2.09, 16.62], [1.99, 3.95, 16.62], [0.0, 1.97, 16.62], [0.0, 0.01, 18.6], [-5.96, 10.05, 18.6], [2.01, 2.1, 20.56], [1.98, 3.98, 20.58], [-0.03, 1.99, 20.6], [3.95, 4.07, 22.54], [1.98, 2.05, 22.55], [-5.83, 9.9, 24.44], [2.12, 3.96, 24.83], [0.06, 2.06, 24.48], [0.01, 4.06, 6.77], [1.98, 6.01, 6.73], [-1.97, 2.07, 8.62], [-1.99, 3.97, 8.63], [-0.01, 6.02, 8.64], [0.0, 4.05, 10.68], [1.99, 6.01, 10.67], [-1.99, 2.09, 12.64], [-1.99, 3.95, 12.64], [0.0, 6.01, 12.64], [0.0, 4.05, 14.63], [1.99, 6.01, 14.63], [-1.99, 2.09, 16.62], [-1.99, 3.95, 16.62], [0.0, 6.01, 16.62], [0.0, 4.05, 18.6], [1.99, 6.01, 18.6], [-1.97, 2.08, 20.55], [-2.0, 3.94, 20.65], [-0.0, 5.99, 20.61], [0.05, 4.1, 22.65], [1.96, 5.98, 22.73], [-1.72, 2.17, 24.6], [-2.0, 4.03, 24.46], [-0.1, 6.04, 24.8], [1.92, 5.42, 39.4], [-2.54, 3.57, 38.65], [0.35, 3.79, 38.54], [-0.14, 5.97, 37.77], [-0.83, 2.57, 36.82], [0.91, 7.05, 35.84], [0.7, 4.22, 35.73], [-1.5, 4.69, 34.89], [1.86, 5.37, 33.97], [-2.56, 3.55, 33.05], [0.3, 3.71, 32.96], [-0.15, 5.92, 32.04], [-0.65, 2.44, 31.14], [-2.83, 2.91, 30.34], [0.9, 4.11, 30.25], [-1.38, 4.62, 29.28], [1.77, 5.37, 28.38], [-2.65, 3.45, 27.51], [0.16, 3.84, 27.47], [-0.17, 5.95, 26.46], [-0.73, 8.11, 39.4], [-5.19, 6.26, 38.65], [-2.3, 6.48, 38.54], [-2.79, 8.66, 37.77], [-3.49, 5.26, 36.82], [-1.74, 9.74, 35.84], [-1.96, 6.91, 35.73], [-4.15, 7.38, 34.89], [-0.79, 8.06, 33.97], [-5.21, 6.24, 33.05], [-2.35, 6.4, 32.96], [-2.8, 8.62, 32.04], [-3.33, 5.18, 31.13], [-5.48, 5.6, 30.26], [-1.78, 6.84, 30.14], [-4.07, 7.27, 29.1], [-0.85, 8.09, 28.21], [-5.45, 6.19, 27.35], [-2.36, 6.36, 27.34], [-2.92, 8.44, 26.37], [-3.38, 10.8, 39.4], [0.11, 0.88, 38.65], [-4.95, 9.17, 38.54], [2.51, 3.27, 37.77], [-6.14, 7.95, 36.82], [3.56, 4.36, 35.84], [-4.61, 9.6, 35.73], [1.15, 1.99, 34.89], [-3.44, 10.75, 33.97], [0.09, 0.86, 33.05], [-5.0, 9.09, 32.96], [2.5, 3.23, 32.04], [-5.92, 7.85, 31.09], [-0.16, 0.2, 30.32], [-4.37, 9.48, 30.07], [1.33, 1.93, 29.24], [-3.57, 10.81, 28.16], [-0.08, 0.93, 27.55], [-5.15, 9.32, 27.14], [2.3, 3.58, 26.47]], "largest_force_eV_per_A": 0.041}, "notes_on_the_results": {"warnings": ["The Fermi level has reached r²SCAN's own conduction band, whose carriers hold it back, so the barriers are less sure. The edges are read just behind the relaxed atoms."]}, "run_times": ["structure search with the learned potential PET-MAD and D3 (160 atoms): 341 s on 16 vCPUs (AMD EPYC).", "r²SCAN+rVV10 potentials and edges of a bulk crystal in our DFT code (5 atoms): 7 s on 16 vCPUs (Intel Xeon).", "HSE06 band edges of a bulk crystal in our DFT code (5 atoms): 14 s on 16 vCPUs (Intel Xeon).", "r²SCAN+rVV10 relaxation of a slab in our DFT code, 5 runs (60 to 160 atoms): 104 to 1,559 s each on 16 vCPUs (AMD EPYC).", "r²SCAN+rVV10 single point of a slab in our DFT code, 4 runs (60 to 160 atoms): 91 to 447 s each on 16 vCPUs (AMD EPYC, Intel Xeon).", "r²SCAN+rVV10 single point of a slab in our DFT code (160 atoms): 349 s on 60 vCPUs (Intel Xeon)."]}